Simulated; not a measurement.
{"material": "R-3m RbHoS₂(10-14) on Cmcm BaZnOS(010)", "family": "junctions of semiconductors and insulators", "design": {"substrate": "BaZnOS", "film": "RbHoS2", "fit": 1}, "method": "One abrupt interface between two stoichiometric slabs in vacuum, at 0 K, with the film strained to the substrate. Indices are on the axes of each space group's standard setting. Each crystal was relaxed beforehand in r²SCAN+rVV10 in VASP. The learned potential PET-MAD ranked its faces and endings, and with D3 chose the arrangement, and but for magnetic metals and some other magnets set the film's thinning and inner displacements and each slab's far face, which DFT holds as they are. r²SCAN+rVV10 in our DFT code (PAW, 480 eV, dipole correction) relaxed up to 6 Å on each side of the interface, and the same atoms of each slab alone, for up to three pairs of endings. The values are those of the pair with the highest work of separation less the cost of its two cuts, which is the potential's less what the bare slabs gain in DFT. Band edges are those of the unstrained bulk crystals in HSE06, plus any spin–orbit shift from r²SCAN in VASP, lined up by the atoms' potentials in each slab's middle, and followed to the interface along any field there.", "check_against_measurements": {"summary": "The valence offsets were compared with published measurements on 103 pairs, whatever face was measured, and the conduction offsets on 40, many of them derived from measured gaps. They were 0.91 and 0.93 eV off (root mean square). Half of the valence offsets were within 0.38 eV, but 19 missed by over 1 eV, and the worst by 3.9 eV. Sorted afterwards, those with a face that is said to be made neutral by a partly filled plane, or with a warning of a field, did no better than predicting no change, and those with a gap of over 6 eV were about 1.2 eV off. The work and the dipole are unchecked. About a fifth of the library was added after this comparison: most of its magnets, ordered alloys and semimetals, every crystal of over 24 atoms, and those with Pr, Nd or a noble gas.", "properties": {"valence offset": {"bar": "missed, with a mean error in a change of 0.92 eV, against a bar of 0.35 and 1.76 for predicting no change", "least_change_taken_as_resolved": "0.95 eV"}, "conduction offset": {"bar": "missed, with a mean error in a change of 0.70 eV, against a bar of 0.35 and 1.42 for predicting no change", "least_change_taken_as_resolved": "0.95 eV"}}}, "known_limit": "Where our DFT code holds a lanthanide's 4f shell in the core, it uses pslibrary's PAW files with an added f projector. That projector was set by agreement with VASP, so a repeat in VASP isn't wholly independent. Our DFT code often warns that a k-mesh, which is shifted off Γ, lacks the crystal's symmetry. For 107 bulk crystals with that warning, the HSE06 gaps were within 0.1 eV of VASP's. Its effect on the slabs is untested.", "warnings": ["The 4f electrons of Ho are held in the core, as for a trivalent atom, by pslibrary's PAW files with an added f projector that was set by agreement with VASP.", "Nothing tests how far the two crystals would react in time, or whether this interface could be grown. Other faces, endings or oxygen contents can give very different values."], "caution": "Some of these results are doubtful; see the notes after them.", "substrate": {"formula": "BaZnOS", "space_group": "Cmcm", "lattice_lengths_A": [3.932, 12.838, 6.094], "face": "(010)", "cells_in_the_ending": 1, "outer_planes_before_relaxing": "S, BaZn at 1.2 Å, O₂ at 2.5 Å", "on_the_relaxed_bare_face": "each element's outermost atom lies at a depth of 0.0 Å for S, 1.2 Å for Zn, 1.2 Å for Ba and 2.5 Å for O", "hse06_gap_eV": 3.38, "r2scan_rvv10_gap_without_spin_orbit_coupling_eV": 2.62, "spin_orbit_coupling_included": true, "bare_ionisation_energy_eV": 6.26, "bare_electron_affinity_eV": 2.89}, "film": {"formula": "RbHoS2", "space_group": "R-3m", "lattice_lengths_A": [4.022, 4.022, 22.815], "face": "(10-14)", "cells_in_the_ending": 1, "outer_planes_before_relaxing": "RbHoS, S at 0.5 Å, RbHoS at 3.1 Å", "on_the_relaxed_bare_face": "each element's outermost atom lies at a depth of 0.0 Å for Rb, 0.1 Å for S and 0.5 Å for Ho", "note": "The lattice lengths are the unstrained crystal's, and the bare levels the strained film's.", "hse06_gap_eV": 3.16, "r2scan_rvv10_gap_without_spin_orbit_coupling_eV": 2.62, "spin_orbit_coupling_included": true, "bare_ionisation_energy_eV": 5.22, "bare_electron_affinity_eV": 2.06}, "fit": "2 cells of RbHoS₂(10-14) on 3 of BaZnOS(010), with [1-210] along [100], in 71.9 Å² and 128 atoms; the film is strained by +2.6% and −2.2% in the plane and −0.1% along its normal", "values": {"valence_offset_eV": 0.23, "conduction_offset_eV": 0.0, "work_of_separation_J_per_m2": 0.54, "shortest_distance_across_A": 2.84, "interface_dipole_eV": -0.82, "alignment": "between types I and II, as the two conduction edges are nearly level"}, "standard_errors": {}, "definitions": {"valence_offset_eV": "The film's valence edge less the substrate's.", "conduction_offset_eV": "The film's conduction edge less the substrate's.", "work_of_separation_J_per_m2": "The energy to part the interface into two relaxed slabs, with the film still strained.", "shortest_distance_across_A": "The shortest distance between an atom of the substrate and one of the film.", "interface_dipole_eV": "How far joining raises the film's levels against the substrate's, from where a common vacuum level puts them."}, "search": ["the learned potential PET-MAD, with D3's dispersion, relaxed 32 placings, and has a work of separation of 0.55 J/m² for this one", "BaZnOS ends, before relaxing and in one cell of its face, in S, BaZn at 1.2 Å, O₂ at 2.5 Å", "RbHoS₂ ends, before relaxing and in one cell of its face, in RbHoS, S at 0.5 Å, RbHoS at 3.1 Å", "the potential has no spin, and was given Y in place of Ho"], "other_endings": [], "bonding": "shortest distance across 2.84 Å (Ho–S, the film's atom first); contacts within 1.17 times their covalent radii and 0.7 Å of both atoms' shortest: Ho–S 2.8 per nm² at 2.84–2.95 Å, Rb–S 4.2 per nm² at 3.20–3.63 Å, S–Ba 2.8 per nm² at 3.24 Å, Rb–Zn 1.4 per nm² at 3.71 Å, Rb–Ba 1.4 per nm² at 3.87 Å", "structure": {"cell_A": [[3.932, 0.0, 0.0], [0.0, 18.283, 0.0], [0.0, 0.0, 51.84]], "symbols": "S Ba Zn O O Zn Ba S S Ba Zn O O Zn Ba S S Ba Zn O O Zn Ba S S Ba Zn O O Zn Ba S S Ba Zn O O Zn Ba S S Ba Zn O O Zn Ba S S Ba Zn O O Zn Ba S S Ba Zn O O Zn Ba S S Ba Zn O O Zn Ba S S Rb Ho S S Rb Ho S S Rb Ho S S Rb Ho S S Rb Ho S S Rb Ho S S Rb Ho S S Rb Ho S S Rb Ho S S Rb Ho S S Rb Ho S S Rb Ho S S Rb Ho S S Rb Ho S", "substrate_atoms": 72, "positions_from_the_learned_potential_A": [[1.96, 1.52, 6.7], [1.97, 4.57, 7.87], [3.93, 1.52, 7.87], [3.93, 3.07, 9.16], [3.93, 18.25, 9.15], [3.93, 4.57, 10.45], [1.97, 1.53, 10.51], [1.97, 4.57, 11.65], [0.0, 1.52, 13.1], [0.0, 4.57, 14.21], [1.97, 1.52, 14.32], [1.97, 3.05, 15.58], [1.97, 0.0, 15.58], [1.97, 4.57, 16.85], [3.93, 1.52, 16.95], [0.0, 4.57, 18.06], [1.97, 1.52, 19.52], [1.97, 4.52, 20.64], [0.0, 1.52, 20.76], [3.93, 3.06, 21.99], [0.0, 18.25, 21.98], [0.0, 4.55, 23.3], [1.97, 1.46, 23.43], [1.97, 4.65, 24.48], [1.96, 7.62, 6.7], [1.97, 10.66, 7.87], [3.93, 7.62, 7.87], [3.93, 9.17, 9.16], [3.93, 6.06, 9.15], [3.93, 10.66, 10.45], [1.97, 7.62, 10.51], [1.97, 10.67, 11.65], [0.0, 7.62, 13.1], [0.0, 10.67, 14.21], [1.97, 7.62, 14.32], [1.97, 9.14, 15.58], [1.97, 6.09, 15.58], [1.97, 10.67, 16.85], [3.93, 7.62, 16.95], [0.0, 10.67, 18.06], [1.97, 7.61, 19.51], [1.97, 10.71, 20.6], [0.0, 7.6, 20.69], [3.93, 9.11, 21.99], [0.0, 6.14, 22.04], [0.0, 10.69, 23.22], [1.97, 7.65, 23.23], [1.97, 10.69, 24.36], [1.96, 13.71, 6.7], [1.97, 16.76, 7.87], [3.93, 13.71, 7.87], [3.93, 15.26, 9.16], [3.93, 12.15, 9.15], [3.93, 16.76, 10.45], [1.97, 13.71, 10.51], [1.97, 16.76, 11.65], [0.0, 13.71, 13.1], [0.0, 16.76, 14.21], [1.97, 13.71, 14.32], [1.97, 15.24, 15.58], [1.97, 12.19, 15.58], [1.97, 16.76, 16.85], [3.93, 13.71, 16.95], [0.0, 16.76, 18.06], [1.97, 13.73, 19.48], [1.97, 16.76, 20.62], [0.0, 13.72, 20.7], [3.93, 15.17, 22.02], [0.0, 12.19, 21.94], [3.93, 16.74, 23.25], [1.97, 13.71, 23.38], [1.97, 16.66, 24.42], [0.01, 6.73, 45.09], [1.98, 0.33, 45.14], [1.97, 4.96, 44.67], [0.01, 3.02, 44.7], [1.97, 4.84, 42.03], [0.01, 16.68, 41.93], [0.01, 2.9, 41.93], [1.97, 1.01, 41.73], [0.0, 2.96, 39.15], [1.97, 5.6, 38.93], [1.97, 1.03, 38.92], [0.01, 17.38, 38.7], [1.97, 1.09, 36.18], [0.01, 3.74, 35.96], [0.01, 17.45, 35.95], [1.97, 6.38, 35.73], [0.0, 17.51, 33.21], [1.97, 1.87, 32.98], [1.97, 6.44, 32.98], [0.01, 4.51, 32.76], [1.97, 6.47, 30.28], [0.0, 0.03, 30.01], [0.0, 4.58, 30.05], [1.97, 2.63, 29.71], [0.0, 4.82, 27.43], [1.97, 7.2, 27.07], [1.97, 3.06, 26.97], [0.0, 1.46, 26.0], [0.01, 15.87, 45.09], [1.98, 9.47, 45.14], [1.97, 14.1, 44.67], [0.01, 12.16, 44.7], [1.97, 13.98, 42.03], [0.01, 7.54, 41.93], [0.01, 12.04, 41.93], [1.97, 10.15, 41.73], [0.0, 12.1, 39.15], [1.97, 14.74, 38.93], [1.97, 10.17, 38.92], [0.01, 8.24, 38.7], [1.97, 10.23, 36.18], [0.01, 12.88, 35.96], [0.01, 8.3, 35.95], [1.97, 15.52, 35.73], [0.0, 8.37, 33.21], [1.97, 11.01, 32.98], [1.97, 15.58, 32.98], [0.01, 13.66, 32.76], [1.97, 15.62, 30.07], [0.0, 9.1, 30.12], [0.0, 13.68, 29.86], [1.97, 11.8, 29.84], [0.0, 13.38, 26.97], [3.93, 16.55, 26.94], [1.97, 11.44, 27.11], [0.0, 9.65, 27.06]], "relaxed_positions_A": [[1.96, 1.52, 6.7], [1.97, 4.57, 7.87], [3.93, 1.52, 7.87], [3.93, 3.07, 9.16], [3.93, 18.25, 9.15], [3.93, 4.57, 10.45], [1.97, 1.53, 10.51], [1.97, 4.57, 11.65], [0.0, 1.52, 13.1], [0.0, 4.57, 14.21], [1.97, 1.52, 14.32], [1.97, 3.05, 15.58], [1.97, 0.0, 15.58], [1.97, 4.57, 16.85], [3.93, 1.52, 16.95], [0.0, 4.57, 18.06], [1.97, 1.52, 19.53], [1.97, 4.53, 20.67], [0.0, 1.52, 20.77], [3.93, 3.06, 22.0], [0.0, 18.26, 22.0], [0.0, 4.56, 23.31], [1.97, 1.46, 23.45], [1.97, 4.65, 24.49], [1.96, 7.62, 6.7], [1.97, 10.66, 7.87], [3.93, 7.62, 7.87], [3.93, 9.17, 9.16], [3.93, 6.06, 9.15], [3.93, 10.66, 10.45], [1.97, 7.62, 10.51], [1.97, 10.67, 11.65], [0.0, 7.62, 13.1], [0.0, 10.67, 14.21], [1.97, 7.62, 14.32], [1.97, 9.14, 15.58], [1.97, 6.09, 15.58], [1.97, 10.67, 16.85], [3.93, 7.62, 16.95], [0.0, 10.67, 18.06], [1.97, 7.61, 19.51], [1.97, 10.71, 20.61], [0.0, 7.6, 20.7], [3.93, 9.11, 22.0], [0.0, 6.15, 22.04], [0.0, 10.7, 23.23], [1.97, 7.66, 23.24], [1.97, 10.71, 24.36], [1.96, 13.71, 6.7], [1.97, 16.76, 7.87], [3.93, 13.71, 7.87], [3.93, 15.26, 9.16], [3.93, 12.15, 9.15], [3.93, 16.76, 10.45], [1.97, 13.71, 10.51], [1.97, 16.76, 11.65], [0.0, 13.71, 13.1], [0.0, 16.76, 14.21], [1.97, 13.71, 14.32], [1.97, 15.24, 15.58], [1.97, 12.19, 15.58], [1.97, 16.76, 16.85], [3.93, 13.71, 16.95], [0.0, 16.76, 18.06], [1.97, 13.73, 19.48], [1.97, 16.77, 20.64], [0.0, 13.73, 20.7], [3.93, 15.18, 22.02], [0.0, 12.2, 21.94], [3.93, 16.74, 23.26], [1.97, 13.72, 23.38], [1.97, 16.66, 24.44], [0.0, 6.72, 45.05], [1.97, 0.32, 45.1], [1.97, 4.95, 44.63], [0.0, 3.01, 44.66], [1.97, 4.82, 41.99], [0.0, 16.67, 41.89], [0.0, 2.88, 41.89], [1.97, 1.0, 41.69], [0.0, 2.94, 39.11], [1.97, 5.58, 38.89], [1.97, 1.01, 38.88], [0.0, 17.37, 38.66], [1.97, 1.08, 36.14], [0.0, 3.72, 35.91], [0.0, 17.43, 35.91], [1.97, 6.36, 35.69], [0.0, 17.5, 33.17], [1.97, 1.86, 32.94], [1.97, 6.43, 32.94], [0.0, 4.5, 32.72], [1.97, 6.44, 30.26], [0.0, 0.03, 29.99], [0.0, 4.57, 30.04], [1.97, 2.64, 29.69], [0.0, 4.81, 27.42], [1.97, 7.19, 27.08], [1.97, 3.08, 26.99], [0.0, 1.47, 26.03], [0.0, 15.86, 45.05], [1.97, 9.46, 45.1], [1.97, 14.09, 44.63], [0.0, 12.15, 44.66], [1.97, 13.97, 41.99], [0.0, 7.52, 41.89], [0.0, 12.02, 41.89], [1.97, 10.14, 41.69], [0.0, 12.08, 39.11], [1.97, 14.72, 38.89], [1.97, 10.15, 38.88], [0.0, 8.22, 38.66], [1.97, 10.22, 36.14], [0.0, 12.86, 35.91], [0.0, 8.29, 35.91], [1.97, 15.5, 35.69], [0.0, 8.36, 33.17], [1.97, 11.0, 32.94], [1.97, 15.57, 32.94], [0.0, 13.64, 32.72], [1.97, 15.6, 30.05], [0.0, 9.1, 30.1], [0.0, 13.66, 29.85], [1.97, 11.81, 29.81], [0.0, 13.36, 26.97], [3.93, 16.53, 26.96], [1.97, 11.43, 27.11], [0.0, 9.64, 27.06]], "largest_force_eV_per_A": 0.025}, "notes_on_the_results": {"warnings": ["The joined cell has rearranged, moving an atom of Rb in RbHoS₂ by 2.0 Å, and another search could end elsewhere."]}, "run_times": ["structure search with the learned potential PET-MAD and D3 (128 atoms): 216 s on 16 vCPUs (AMD EPYC).", "r²SCAN+rVV10 potentials and edges of a bulk crystal in our DFT code, 2 runs (4 to 8 atoms): 5 to 7 s each on 16 vCPUs (AMD EPYC, Intel Xeon).", "HSE06 band edges of a bulk crystal in our DFT code (8 atoms): 10 s on 16 vCPUs (AMD EPYC).", "HSE06 band edges of a bulk crystal in our DFT code (4 atoms): 28 s on 16 vCPUs (Intel Xeon).", "r²SCAN+rVV10 relaxation of a slab in our DFT code, 3 runs (56 to 128 atoms): 55 to 387 s each on 16 vCPUs (AMD EPYC, Intel Xeon).", "r²SCAN+rVV10 single point of a slab in our DFT code, 3 runs (56 to 128 atoms): 46 to 353 s each on 16 vCPUs (Intel Xeon)."]}